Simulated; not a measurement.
{"formula": "Fr2VSeS2", "space_group": "C2/m", "property": "effective masses", "method": {"name": "r²SCAN+rVV10 without spin–orbit coupling or phonons, as the bare bands' conductivity masses, averaged over each edge's carriers at 300 K", "program": "The DFT code and BoltzTraP2 26.3.1"}, "notes": ["A carrier's mass is the harmonic mean over directions.", "The distance to the next band is the least at one k-point, among the states within 0.1 eV of the edge.", "Values are capped at 50 mₑ. A heavier mass is only rough, and the interpolation's noise can make it far too light.", "Coordinates of k are in the reciprocal axes of the conventional cell.", "The remaining notes are on the crystal's structure and ground state.", "Nearly all the compounds of Fr from which the hull is built are copies of like elements' compounds, so a missing competing phase is likelier than usual."], "caution": "Some of these results are doubtful; see the notes after them.", "structure": {"cell": {"a": 14.035, "b": 7.369, "c": 10.161, "beta": 125.86}, "sites": [["Fr", "4i", 0.073, 0, 0.3528], ["Fr", "4i", 0.2814, 0, 0.174], ["V", "4i", 0.3995, 0, 0.8432], ["Se", "4i", 0.3972, 0, 0.617], ["S", "4g", 0, 0.2612, 0], ["S", "4i", 0.225, 0, 0.782]], "relaxed_in": "r²SCAN+rVV10", "starting_structure": "a guess, made by putting other elements into another crystal's structure, with its cell estimated from like compounds, by learned potentials and a fit to DFT's volumes"}, "values": {"electron_mass_mₑ": 6.0, "electron_masses_by_direction_mₑ": {"at 8° from the normal to the ab plane": 3.5, "at 8° from a": 7.0, "along b": 14}, "electron_density_of_states_mass_mₑ": 6.8, "effective_density_of_conduction_states_at_300_K_per_cm3": 4.4e+20, "conduction_bottom_at": "near k = (0, 0.17, 0)", "distance_to_the_next_conduction_band_eV": 0.29, "hole_mass_mₑ": 5.9, "hole_masses_by_direction_mₑ": {"along b": 2.2, "at 6° from c": 25, "at 6° from the normal to the bc plane": "over 50"}, "hole_density_of_states_mass_mₑ": 8.2, "effective_density_of_valence_states_at_300_K_per_cm3": 5.9e+20, "valence_top_at": "zone-boundary point k = (0.5, 0.5, −0.5)", "distance_to_the_next_valence_band_eV": 1.01}, "ground_state": {"method": "r²SCAN+rVV10", "program": "dft", "energy_above_hull_meV_per_atom": 4, "magnetic_order": "none"}, "notes_on_the_results": {"notes": ["Holes, whose edge lies at the zone-boundary point k = (0.5, 0.5, −0.5): 2.22 mₑ along b, 25.1 at 6° from c and 63 at 6° from the normal to the bc plane, with a harmonic mean of 5.92. Their density-of-states mass, with all bands and valleys, is 8.19 mₑ. At the edge's own wavevector, the next band lies 1.18 eV lower. Among the states within 0.1 eV of the edge, that vertical distance falls to about 1.01 eV.", "HSE06 puts the conduction bottom at Γ, so the electrons' masses may differ from these.", "The gap of these bands, 0.95 eV, is well under HSE06's with spin–orbit coupling, 2.08, so their edges may be other states than the real ones, or have other shapes.", "The remaining notes are on the crystal's structure and ground state.", "At its size, the gap in r²SCAN+rVV10 is typically 20 to 40% too narrow, by our tests, and can be under half the real one."], "on_the_method": {"known_error": "We have no test on bands as narrow as its electrons' and holes', whose masses depend strongly on the functional, and whose real carriers often hop as small polarons."}}, "run_times": {"this_property": ["r²SCAN+rVV10 single point with band energies, 4 runs (12 atoms, 60 k-points): from 44 s (bands at 44 k-points) to 74 s (bands at 320 k-points) on 16 vCPUs (Intel Xeon), summing to 3.8 min.", "r²SCAN+rVV10 single point with band energies (12 atoms, 60 k-points, bands at 1 k-point): 52 s on 4 vCPUs (Intel Xeon).", "BoltzTraP2, band interpolation and Boltzmann transport (12 atoms, 4 bands, 236 irreducible k-points): 3 s on 4 vCPUs (AMD EPYC).", "Together these used 65 vCPU-minutes."]}}